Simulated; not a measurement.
{"property": "binding of a point defect to a dislocation", "host": "Ir", "host_structure": "fcc", "dislocation": "1/2⟨110⟩ edge dislocation", "burgers_vector": "1/2⟨110⟩, 2.71 Å long", "line": "⟨112⟩", "glide_plane": "{111}", "defect": "Y in place of Ir", "series": ["Substitutes for Ir, and its vacancy, at the 1/2⟨110⟩ edge dislocation in Ir, by defect", "Y in place of Ir at the dislocations of Ir, by dislocation", "Substitutional Y at the 1/2⟨110⟩ edge dislocation in fcc elements, by host"], "definition": "The defect's energy in the perfect crystal less that at its best place found at the core, each over the same cell without it, so that a positive value means attraction. The defect is defined by the atoms added and removed, and may take any shape.", "cell": "A periodic cell of 744 atoms, 9.4 Å long along the line, has two straight dislocations of opposite sign. Each lies 24 Å from the nearest other, and the cell was strained to cancel its mean normal stresses across the line, which leaves shear stresses of up to 1.7 GPa. Like dislocations repeat every 42 Å on a glide plane, which makes a split or spread core narrower than a lone one. One dislocation takes the defect.", "method": "Plane-wave PAW DFT in our DFT code, at 0 K, with no vibrations or spin–orbit coupling. Every run has a cutoff of 330 eV (the middle of its fade, and below the program's default for many elements), with our DFT code's larger frozen core for Ir, and Gaussian smearing of 0.25 eV. PBEsol relaxed the structures, at its own lattice. The values in r²SCAN and RPBE are single points on those, scaled to each one's own volume. Each supercell's energy follows our DFT code's search for lower electronic states, magnetic ones included. The reference is a perfect supercell of 288 atoms with the same length along the line. Forces are under 0.02 eV/Å, with the atoms over 11 Å across the line from the defect held, on a 1×1×2 k-mesh that is shifted by a quarter step. Half-shifted meshes of 2×2×7 and 3×3×7 in the two cells, run from the same moments with no new search, change PBEsol's binding by -0.05 eV, which is added to each method's value. They also decide between places within 0.08 eV.", "search": "At the core the learned potential PET-MAD made 47 relaxations, from unlike sites and from random leaps. DFT relaxed 5 structures: the lowest of those and some sites picked for their strain or bonding. The perfect crystal was searched likewise, with 1 in DFT.", "known_errors": "This kind of calculation narrowly missed its check against measurements. r²SCAN gave 9 of 13 bindings within a factor of 1.5 (median error 18%), while H in Al, N in Fe, O in Ta and Ag in Al were 36 to 70% too weak. Differences between like cases had 13 of 16 signs right, but a median error of 53%, where 50% was allowed. That covers only the hosts Al, Fe, Ni, Cu, Ag, Ta and W. In a test with embedded-atom potentials, this cell bound a vacancy 16% more strongly in Al and 26% more strongly in Cu than a cell over twice as wide. In 5 DFT repeats, a line at least half as long again changed the binding by 0.015 eV (3%) on average. In 11 random cases, a search twice as wide and from another seed changed none by over 0.03 eV (3%). On nine bindings in Al, Cu, Mo and W, eight of them in smaller cells, r²SCAN in VASP differed by 0.012 eV (2%) on average, and by at most 0.035 eV (9%). On 27 in Al, Nb and Ta it differed by 0.029 eV (4%) on average, and most for Fe, whose moments differed too: by 0.12 eV (14%) in Ta, and by 0.23 eV in Nb, where our DFT code found no binding. In 58 tests of r²SCAN, PBEsol and RPBE on small cells, these settings gave forces within 0.5% of those at 600 eV with the default cores.", "binding_energy_eV": {"PBEsol": 3.4, "r²SCAN": 4.07, "RPBE": 3.53}, "agreement": "All find attraction. They span 0.67 eV, or 18% of their mean size.", "by_place": {"about": "PBEsol's binding at each unlike place that it relaxed, on the relaxations' mesh, plus the finer meshes' change of the best place's binding. So the other rows can be 0.1 eV off.", "columns": ["x from the core's middle (Å)", "y", "the clean site's volume (% over the crystal's)", "nearest atoms", "binding (eV)"], "rows": [[-0.2, 3.0, 5.1, "14 Ir at 2.89–3.15 Å", 3.4], [-3.1, 1.3, 8.3, "13 Ir at 2.73–3.30 Å", 1.94], [18.2, -0.3, 0.0, "12 Ir at 2.76–2.79 Å", 0.0, "between the dislocations"], [-4.1, -0.7, -2.1, "12 Ir at 2.63–3.17 Å", -0.21], [3.7, -3.2, -3.4, "12 Ir at 2.65–2.81 Å", -0.5]]}, "structures_in_PBEsol": {"about": "Of the main states. Atoms are given in Å from the guest, with z along the line, and at the core y normal to {111}. The crystal's nearest neighbours are 2.71 Å apart. A Löwdin charge depends on its basis, and suits only a comparison of the two places.", "clean_core": {"atoms_unlike_the_crystal's_by_common_neighbour_analysis_in_4.69_ang_of_line": {"hcp": 8, "other": 9}}, "at_the_core": {"ang_from_the_core's_middle": 3.0, "side": "away from the extra half-plane (stretched)", "clean_site's_Voronoi_volume_percent_over_the_crystal's": 5.1, "nearest_atoms": "14 Ir at 2.89–3.15 Å", "ang_off_its_site": 0.45, "host_atoms_that_moved_over_0.3_bonds": 1, "Lowdin_charge_e": -0.12, "moment_added_to_the_cell_muB": 0.0, "atoms": ["Y 0.00 0.00 0.00", "Ir -0.01 -1.56 2.43", "Ir -2.10 -1.84 -0.94", "Ir 1.82 0.34 2.30", "Ir 2.09 -1.85 -0.94", "Ir -1.82 0.35 2.29", "Ir 0.00 2.45 -1.75", "Ir 1.50 2.54 0.63", "Ir -1.49 2.55 0.63", "Ir -0.01 -1.59 -2.62", "Ir 0.00 -3.04 0.45", "Ir 1.78 0.32 -2.54", "Ir -1.78 0.33 -2.54", "Ir 3.11 0.44 -0.11", "Ir -3.11 0.46 -0.11", "Ir 0.01 2.39 2.94", "Ir -3.38 -1.71 1.44", "Ir 3.38 -1.73 1.44"]}, "in_the_perfect_crystal": {"nearest_atoms": "12 Ir at 2.76–2.77 Å", "ang_off_its_site": 0.0, "host_atoms_that_moved_over_0.3_bonds": 0, "Lowdin_charge_e": -0.41, "moment_added_to_the_cell_muB": 0.0, "atoms": ["Y 0.00 0.00 0.00", "Ir 1.38 0.00 2.39", "Ir -1.39 0.00 -2.39", "Ir -1.39 0.00 2.39", "Ir 1.39 0.00 -2.39", "Ir 0.00 -2.26 1.60", "Ir 0.00 2.26 -1.60", "Ir 1.39 -2.26 -0.80", "Ir -1.39 2.26 0.80", "Ir -1.39 -2.26 -0.80", "Ir 1.39 2.26 0.80", "Ir 2.77 0.00 0.00", "Ir -2.77 0.00 0.00", "Ir 0.00 -2.21 -3.12", "Ir 0.00 2.21 3.12", "Ir 2.70 2.21 -1.56", "Ir -2.70 -2.21 1.56", "Ir 2.70 -2.21 1.56", "Ir -2.70 2.21 -1.56"]}}, "run_times": ["PBEsol relaxation of the host alone in the dipole's cell, with a search for lower electronic states, in our DFT code (744 atoms): 332 s on one H200.", "a search of a defect's sites and shapes, with the learned potential PET-MAD, 2 runs (288 to 744 atoms): 84 to 346 s each on 16 vCPUs (AMD EPYC, Intel Xeon).", "PBEsol relaxation of the defect in the dipole's cell, with a search for lower electronic states, in our DFT code, 5 runs (744 atoms): 306 to 345 s each on one H100.", "PBEsol relaxation of the host after the guest has left, in the dipole's cell, with a search for lower electronic states, in our DFT code (744 atoms): 320 s on one H100.", "PBEsol single point of the host alone in the dipole's cell, on a finer mesh, in our DFT code (744 atoms): 432 s on one H100.", "PBEsol single point of the defect in the dipole's cell, on a finer mesh, in our DFT code (744 atoms): 839 s on one H100.", "r²SCAN single point of the defect in the dipole's cell, with a search for lower electronic states, in our DFT code (744 atoms): 486 s on one H100.", "r²SCAN single point of the host alone in the dipole's cell, with a search for lower electronic states, in our DFT code (744 atoms): 437 s on one H100.", "RPBE single point of the defect in the dipole's cell, with a search for lower electronic states, in our DFT code (744 atoms): 275 s on one H100.", "RPBE single point of the host alone in the dipole's cell, with a search for lower electronic states, in our DFT code (744 atoms): 259 s on one H100.", "PBEsol relaxation of the host alone in the perfect supercell, with a search for lower electronic states, in our DFT code (288 atoms): 1,248 s on 16 vCPUs (AMD EPYC).", "PBEsol relaxation of the defect in the perfect supercell, with a search for lower electronic states, in our DFT code (288 atoms): 39 s on one H100.", "PBEsol single point of the host alone in the perfect supercell, on a finer mesh, in our DFT code (288 atoms): 49 s on one H200.", "PBEsol single point of the defect in the perfect supercell, on a finer mesh, in our DFT code (288 atoms): 63 s on one H100.", "r²SCAN single point of the defect in the perfect supercell, with a search for lower electronic states, in our DFT code (288 atoms): 56 s on one H100.", "r²SCAN single point of the host alone in the perfect supercell, with a search for lower electronic states, in our DFT code (288 atoms): 2,017 s on 16 vCPUs (AMD EPYC).", "RPBE single point of the defect in the perfect supercell, with a search for lower electronic states, in our DFT code (288 atoms): 33 s on one H100.", "RPBE single point of the host alone in the perfect supercell, with a search for lower electronic states, in our DFT code (288 atoms): 1,355 s on 16 vCPUs (AMD EPYC)."]}